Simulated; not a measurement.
{"formula": "La3ScSe6", "space_group": "Pnnm", "property": "band gap", "method": {"name": "HSE06, without phonons or spin–orbit coupling, but for the values that name the coupling", "program": "dft", "known_error": "In our tests on 27 semiconductors to which it gave under 1 eV, HSE06 missed the measured gap by 0.2 eV on average."}, "notes": ["In our tests on 16 gaps under 4 eV, HSE06 with the coupling was 0.2 eV narrower than measured on average, and it can be 1 eV narrower in an ionic crystal."], "values": {"band_gap_eV": 0.87, "gap_type": "direct", "valence_top_at": "Γ", "conduction_bottom_at": "Γ", "least_direct_gap_eV": 0.87, "band_gap_with_spin_orbit_eV": 0.81}, "structure": {"cell": {"a": 14.576, "b": 17.465, "c": 4.143}, "sites": [["La", "4g", 0.2461, 0.0992, 0], ["La", "4g", 0.3202, 0.8502, 0], ["La", "4g", 0.4501, 0.2831, 0], ["Sc", "2a", 0, 0, 0], ["Sc", "2c", 0, 0.5, 0], ["Se", "4g", 0.1027, 0.245, 0], ["Se", "4g", 0.125, 0.8949, 0], ["Se", "4g", 0.183, 0.4784, 0], ["Se", "4g", 0.1865, 0.7108, 0], ["Se", "4g", 0.4122, 0.5753, 0], ["Se", "4g", 0.4765, 0.1017, 0]], "relaxed_in": "r²SCAN+rVV10", "starting_structure": "a guess, made by putting other elements into another crystal's structure, and relaxing or resizing it with learned potentials"}, "ground_state": {"method": "r²SCAN+rVV10", "program": "dft", "energy_above_hull_meV_per_atom": 0, "band_gap_eV": 0.55, "magnetic_order": "none"}, "notes_on_the_results": {"notes": ["The gap with spin–orbit coupling is HSE06's, less the 0.06 eV that the coupling takes from the gap in r²SCAN on this structure."]}, "run_times": {"this_property": ["HSE06 single point with band energies (40 atoms, 6 k-points, bands at 3 k-points): 79 s on 32 vCPUs (Intel Xeon).", "r²SCAN single point (40 atoms, 8 k-points): 28 s on 4 vCPUs (Intel Xeon).", "r²SCAN single point (40 atoms, 60 k-points): 18 s on 16 vCPUs (AMD EPYC).", "r²SCAN single point with band energies, 2 runs (40 atoms, 24 k-points): 31 s (bands at 5 k-points) and 97 s (bands at 68 k-points) on 16 vCPUs (Intel Xeon).", "r²SCAN+SOC single point with band energies (40 atoms, 20 k-points, with a search for the band edges over many further k-points): 2.0 min on 16 vCPUs (Intel Xeon).", "Together these used 1.9 vCPU-hours.", "Of these, the runs added for a study of the band edges with spin–orbit coupling (methods run: r²SCAN, r²SCAN+SOC) used 73 vCPU-minutes.", "A calculation may also rest on runs that weren't added for it."]}}